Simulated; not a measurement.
{"series": "Pairs of an interstitial H with a defect on a site of In in zinc-blende InP, at the charge +1", "what_changes": "the partner", "about": "These values are gathered from the members' own records, and the series may have further members that aren't given here. A pair of members is compared in the methods that have both. The methods disagree on it if two put it in opposite orders, each by more than any stated margin, and it's otherwise too close to tell if one is within that margin. Signs are counted likewise. A percentage is null where the mean size is within the margin. Agreement between methods doesn't show that they're right.", "quantities": [{"quantity": "the relaxation volume with the Fermi level tied to the conduction band's edge, in Å³", "methods_and_checks": ["Plane-wave PAW DFT, from supercells' stresses, with each method on its own lattice. Against measurements, and as a share of their mean size, HSE06 missed the volumes of 12 dopants in Si, Ge, GaAs and diamond by 20% on average, the pressure shifts of 16 levels in Si, Ge, GaAs and InP by 19%, and the traceless dipoles of 6 defects in Si and diamond by 26%, with every clear sign right. Most of those levels' shifts are largely the band's own. No other host was checked, and so no oxide or nitride."], "members": [{"member": "B on a site of In", "HSE06": -1.8, "DD-r²SCAN": -1.7, "r²SCAN": -2.2}, {"member": "P on a site of In", "HSE06": 11.6, "DD-r²SCAN": 11.7, "r²SCAN": 11.6}], "agreement": {"margin": 0.7, "all methods": {"on_each_member's_sign": {"agree": 2, "disagree": 0}, "on_each_pair's_order": {"agree": 1, "disagree": 0}}, "DD-r²SCAN against HSE06": {"on_each_member's_sign": {"agree": 2, "disagree": 0}, "on_each_pair's_order": {"agree": 1, "disagree": 0}, "mean_difference": 0.1, "mean_absolute_difference_as_percent_of_the_mean_size": 1.5, "mean_absolute_difference_in_changes_between_members_as_percent_of_their_mean_size": 0.0}, "r²SCAN against HSE06": {"on_each_member's_sign": {"agree": 2, "disagree": 0}, "on_each_pair's_order": {"agree": 1, "disagree": 0}, "mean_difference": -0.2, "mean_absolute_difference_as_percent_of_the_mean_size": 3.0, "mean_absolute_difference_in_changes_between_members_as_percent_of_their_mean_size": 3.0}}}]}